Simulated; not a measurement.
{"material": "R-3m NaLuS₂(10-14) on R-3m CaCN₂(01-12)", "family": "junctions of semiconductors and insulators", "design": {"substrate": "CaCN2", "film": "NaLuS2", "fit": 1}, "method": "One abrupt interface between two stoichiometric slabs in vacuum, at 0 K, with the film strained to the substrate. Indices are on the axes of each space group's standard setting. Each crystal was relaxed beforehand in r²SCAN+rVV10 in VASP. The learned potential PET-MAD ranked its faces and endings, and with D3 chose the arrangement, and but for magnetic metals and some other magnets set the film's thinning and inner displacements and each slab's far face, which DFT holds as they are. r²SCAN+rVV10 in our DFT code (PAW, 480 eV, dipole correction) relaxed up to 6 Å on each side of the interface, and the same atoms of each slab alone, for up to three pairs of endings. The values are those of the pair with the highest work of separation less the cost of its two cuts, which is the potential's less what the bare slabs gain in DFT. Band edges are those of the unstrained bulk crystals in HSE06, plus any spin–orbit shift from r²SCAN in VASP, lined up by the atoms' potentials in each slab's middle, and followed to the interface along any field there.", "check_against_measurements": {"summary": "The valence offsets were compared with published measurements on 103 pairs, whatever face was measured, and the conduction offsets on 40, many of them derived from measured gaps. They were 0.91 and 0.93 eV off (root mean square). Half of the valence offsets were within 0.38 eV, but 19 missed by over 1 eV, and the worst by 3.9 eV. Sorted afterwards, those with a face that is said to be made neutral by a partly filled plane, or with a warning of a field, did no better than predicting no change, and those with a gap of over 6 eV were about 1.2 eV off. The work and the dipole are unchecked. About a fifth of the library was added after this comparison: most of its magnets, ordered alloys and semimetals, every crystal of over 24 atoms, and those with Pr, Nd or a noble gas.", "properties": {"valence offset": {"bar": "missed, with a mean error in a change of 0.92 eV, against a bar of 0.35 and 1.76 for predicting no change", "least_change_taken_as_resolved": "0.95 eV"}, "conduction offset": {"bar": "missed, with a mean error in a change of 0.70 eV, against a bar of 0.35 and 1.42 for predicting no change", "least_change_taken_as_resolved": "0.95 eV"}}}, "known_limit": "Where our DFT code holds a lanthanide's 4f shell in the core, it uses pslibrary's PAW files with an added f projector. That projector was set by agreement with VASP, so a repeat in VASP isn't wholly independent. Our DFT code often warns that a k-mesh, which is shifted off Γ, lacks the crystal's symmetry. For 107 bulk crystals with that warning, the HSE06 gaps were within 0.1 eV of VASP's. Its effect on the slabs is untested.", "warnings": ["The 4f electrons of Lu are held in the core, as for a trivalent atom, by pslibrary's PAW files with an added f projector that was set by agreement with VASP.", "Nothing tests how far the two crystals would react in time, or whether this interface could be grown. Other faces, endings or oxygen contents can give very different values."], "caution": "Some of these results are doubtful; see the notes after them.", "substrate": {"formula": "CaCN2", "space_group": "R-3m", "lattice_lengths_A": [3.667, 3.667, 14.834], "face": "(01-12)", "cells_in_the_ending": 1, "outer_planes_before_relaxing": "N, CaC at 0.5 Å, N at 1.0 Å, N at 2.9 Å", "on_the_relaxed_bare_face": "each element's outermost atom lies at a depth of 0.0 Å for N, 0.4 Å for C and 0.4 Å for Ca", "hse06_gap_eV": 4.85, "r2scan_rvv10_gap_without_spin_orbit_coupling_eV": 3.92, "spin_orbit_coupling_included": false, "bare_ionisation_energy_eV": 5.4, "bare_electron_affinity_eV": 0.55}, "film": {"formula": "NaLuS2", "space_group": "R-3m", "lattice_lengths_A": [3.865, 3.865, 19.616], "face": "(10-14)", "cells_in_the_ending": 1, "outer_planes_before_relaxing": "NaLuS₂, NaLuS₂ at 2.9 Å", "on_the_relaxed_bare_face": "each element's outermost atom lies at a depth of 0.0 Å for S, 0.1 Å for Na and 0.4 Å for Lu", "note": "The lattice lengths are the unstrained crystal's, and the bare levels the strained film's.", "hse06_gap_eV": 3.25, "r2scan_rvv10_gap_without_spin_orbit_coupling_eV": 2.73, "spin_orbit_coupling_included": true, "bare_ionisation_energy_eV": 5.73, "bare_electron_affinity_eV": 2.48}, "fit": "4 cells of NaLuS₂(10-14) on 6 of CaCN₂(01-12), with [04-4-1] along [01-1-1], in 118.3 Å² and 280 atoms; the film is strained by +0.0% and −3.3% in the plane and +1.0% along its normal", "values": {"valence_offset_eV": 0.37, "conduction_offset_eV": -1.24, "work_of_separation_J_per_m2": 0.61, "shortest_distance_across_A": 2.32, "interface_dipole_eV": 0.7, "alignment": "straddling (type I), with the lower conduction edge in NaLuS₂ and the higher valence edge in NaLuS₂"}, "standard_errors": {}, "definitions": {"valence_offset_eV": "The film's valence edge less the substrate's.", "conduction_offset_eV": "The film's conduction edge less the substrate's.", "work_of_separation_J_per_m2": "The energy to part the interface into two relaxed slabs, with the film still strained.", "shortest_distance_across_A": "The shortest distance between an atom of the substrate and one of the film.", "interface_dipole_eV": "How far joining raises the film's levels against the substrate's, from where a common vacuum level puts them."}, "search": ["the learned potential PET-MAD, with D3's dispersion, relaxed 32 placings, and has a work of separation of 0.62 J/m² for this one", "CaCN₂ ends, before relaxing and in one cell of its face, in N, CaC at 0.5 Å, N at 1.0 Å, N at 2.9 Å", "NaLuS₂ ends, before relaxing and in one cell of its face, in NaLuS₂, NaLuS₂ at 2.9 Å"], "other_endings": [], "bonding": "shortest distance across 2.32 Å (Lu–N, the film's atom first); contacts within 1.17 times their covalent radii and 0.7 Å of both atoms' shortest: Lu–N 2.5 per nm² at 2.32–2.37 Å, Na–N 0.8 per nm² at 2.74 Å, S–Ca 3.4 per nm² at 3.10–3.27 Å, Na–Ca 3.4 per nm² at 3.43–3.89 Å, Lu–Ca 0.8 per nm² at 3.70 Å", "structure": {"cell_A": [[0.0, 10.758, 0.0], [-11.001, 0.0, 0.0], [0.0, 0.0, 51.2]], "symbols": "N Ca C N N Ca C N N Ca C N N Ca C N N Ca C N N Ca C N N Ca C N N Ca C N N Ca C N N Ca C N N Ca C N N Ca C N N Ca C N N Ca C N N Ca C N N Ca C N N Ca C N N Ca C N N Ca C N N Ca C N N Ca C N N Ca C N N Ca C N N Ca C N N Ca C N N Ca C N N Ca C N N Ca C N N Ca C N N Ca C N N Ca C N N Ca C N N Ca C N N Ca C N N Ca C N N Ca C N N Ca C N N Ca C N N Ca C N N Ca C N N Ca C N N Ca C N S Na Lu S S Na Lu S S Na Lu S S Na Lu S S Na Lu S S Na Lu S S Na Lu S S Na Lu S S Na Lu S S Na Lu S S Na Lu S S Na Lu S S Na Lu S S Na Lu S S Na Lu S S Na Lu S S Na Lu S S Na Lu S S Na Lu S S Na Lu S S Na Lu S S Na Lu S S Na Lu S S Na Lu S S Na Lu S S Na Lu S S Na Lu S S Na Lu S", "substrate_atoms": 168, "positions_from_the_learned_potential_A": [[-5.5, 1.68, 6.69], [-7.33, 3.15, 7.13], [-5.5, 0.52, 7.05], [-5.5, 4.72, 7.44], [-7.33, 2.97, 9.53], [-5.5, 4.52, 9.95], [-7.33, 1.83, 9.99], [-3.67, 0.7, 10.45], [-5.5, 4.2, 12.41], [-7.33, 0.38, 12.89], [-5.5, 3.07, 12.89], [-5.5, 1.94, 13.38], [-7.33, 0.07, 15.33], [-5.5, 1.63, 15.81], [-7.33, 4.32, 15.81], [-3.67, 3.19, 16.3], [-5.5, 1.32, 18.25], [-7.33, 2.88, 18.73], [-5.5, 0.19, 18.73], [-5.5, 4.44, 19.21], [-7.29, 2.58, 21.15], [-5.49, 4.21, 21.66], [-7.29, 1.44, 21.58], [-3.66, 0.4, 22.15], [-5.44, 4.12, 24.13], [-7.35, 0.38, 24.41], [-5.49, 2.96, 24.55], [-5.54, 1.8, 24.94], [-5.5, 7.06, 6.69], [-7.33, 8.53, 7.13], [-5.5, 5.9, 7.05], [-5.5, 10.1, 7.44], [-7.33, 8.34, 9.53], [-5.5, 9.9, 9.95], [-7.33, 7.21, 9.99], [-3.67, 6.07, 10.45], [-5.5, 9.58, 12.41], [-7.33, 5.76, 12.89], [-5.5, 8.45, 12.89], [-5.5, 7.32, 13.38], [-7.33, 5.45, 15.33], [-5.5, 7.01, 15.81], [-7.33, 9.7, 15.81], [-3.67, 8.57, 16.3], [-5.5, 6.7, 18.25], [-7.33, 8.26, 18.73], [-5.5, 5.57, 18.73], [-5.5, 9.82, 19.21], [-7.32, 7.92, 21.24], [-5.48, 9.53, 21.66], [-7.37, 6.78, 21.68], [-3.68, 5.79, 22.21], [-5.45, 9.44, 24.21], [-7.38, 5.55, 24.56], [-5.67, 8.35, 24.72], [-5.87, 7.24, 25.23], [-1.83, 1.68, 6.69], [-3.66, 3.15, 7.13], [-1.83, 0.52, 7.05], [-1.83, 4.72, 7.44], [-3.67, 2.97, 9.53], [-1.83, 4.52, 9.95], [-3.67, 1.83, 9.99], [-11.0, 0.7, 10.45], [-1.83, 4.2, 12.41], [-3.67, 0.38, 12.89], [-1.83, 3.07, 12.89], [-1.83, 1.94, 13.38], [-3.67, 0.07, 15.33], [-1.83, 1.63, 15.81], [-3.67, 4.32, 15.81], [-0.0, 3.19, 16.3], [-1.83, 1.32, 18.25], [-3.67, 2.88, 18.73], [-1.83, 0.19, 18.73], [-1.83, 4.44, 19.21], [-3.68, 2.65, 21.19], [-1.86, 4.19, 21.67], [-3.67, 1.52, 21.66], [-11.0, 0.3, 22.05], [-1.93, 4.05, 24.23], [-3.62, 0.38, 24.54], [-1.74, 2.96, 24.75], [-1.56, 1.84, 25.25], [-1.83, 7.06, 6.69], [-3.66, 8.53, 7.13], [-1.83, 5.9, 7.05], [-1.83, 10.1, 7.44], [-3.67, 8.34, 9.53], [-1.83, 9.9, 9.95], [-3.67, 7.21, 9.99], [-11.0, 6.07, 10.45], [-1.83, 9.58, 12.41], [-3.67, 5.76, 12.89], [-1.83, 8.45, 12.89], [-1.83, 7.32, 13.38], [-3.67, 5.45, 15.33], [-1.83, 7.01, 15.81], [-3.67, 9.7, 15.81], [-0.0, 8.57, 16.3], [-1.83, 6.7, 18.25], [-3.67, 8.26, 18.73], [-1.83, 5.57, 18.73], [-1.83, 9.82, 19.21], [-3.66, 8.01, 21.18], [-1.83, 9.55, 21.64], [-3.67, 6.9, 21.69], [-10.97, 5.63, 22.12], [-1.86, 9.52, 24.1], [-3.72, 5.8, 24.64], [-1.8, 8.36, 24.51], [-1.75, 7.2, 24.88], [-9.17, 1.68, 6.69], [-11.0, 3.15, 7.13], [-9.16, 0.52, 7.05], [-9.16, 4.72, 7.44], [-0.0, 2.97, 9.53], [-9.17, 4.52, 9.95], [-11.0, 1.83, 9.99], [-7.33, 0.7, 10.45], [-9.17, 4.2, 12.41], [0.0, 0.38, 12.89], [-9.17, 3.07, 12.89], [-9.17, 1.94, 13.38], [-11.0, 0.07, 15.33], [-9.17, 1.63, 15.81], [0.0, 4.32, 15.81], [-7.33, 3.19, 16.3], [-9.17, 1.32, 18.25], [0.0, 2.88, 18.73], [-9.17, 0.19, 18.73], [-9.17, 4.44, 19.21], [-0.07, 2.58, 21.17], [-9.18, 4.03, 21.59], [-0.03, 1.44, 21.61], [-7.29, 0.3, 22.02], [-9.26, 4.17, 25.21], [-10.92, 0.26, 24.47], [-9.21, 3.08, 24.6], [-9.15, 2.06, 23.96], [-9.17, 7.06, 6.69], [-11.0, 8.53, 7.13], [-9.16, 5.9, 7.05], [-9.16, 10.1, 7.44], [-0.0, 8.34, 9.53], [-9.17, 9.9, 9.95], [-11.0, 7.21, 9.99], [-7.33, 6.07, 10.45], [-9.17, 9.58, 12.41], [0.0, 5.76, 12.89], [-9.17, 8.45, 12.89], [-9.17, 7.32, 13.38], [-11.0, 5.45, 15.33], [-9.17, 7.01, 15.81], [0.0, 9.7, 15.81], [-7.33, 8.57, 16.3], [-9.17, 6.7, 18.25], [0.0, 8.26, 18.73], [-9.17, 5.57, 18.73], [-9.17, 9.82, 19.21], [-10.99, 7.91, 21.23], [-9.15, 9.5, 21.67], [-10.97, 6.77, 21.67], [-7.41, 5.63, 22.13], [-9.09, 9.56, 24.34], [-0.04, 5.66, 24.54], [-9.14, 8.32, 24.37], [-9.19, 7.11, 24.34], [-8.62, 1.19, 44.51], [-8.71, 3.94, 44.36], [-0.55, 6.71, 44.16], [-0.6, 4.04, 44.24], [-0.47, 6.64, 41.58], [-8.8, 1.32, 41.58], [-0.52, 3.98, 41.56], [-8.87, 4.04, 41.44], [-0.54, 4.0, 38.86], [-0.61, 6.74, 38.75], [-8.86, 4.05, 38.75], [-8.94, 1.42, 38.64], [-8.85, 4.06, 36.07], [-0.68, 4.12, 35.96], [-8.93, 1.43, 35.96], [-0.75, 6.86, 35.85], [-8.92, 1.43, 33.28], [-8.99, 4.18, 33.17], [-0.74, 6.87, 33.17], [-0.82, 4.23, 33.05], [-0.73, 6.9, 30.48], [-9.09, 1.53, 30.24], [-0.8, 4.26, 30.34], [-9.15, 4.26, 30.25], [-0.83, 4.31, 27.65], [-3.72, 4.23, 27.82], [-0.96, 1.65, 27.54], [-9.29, 1.56, 27.34], [-5.87, 3.88, 44.51], [-5.96, 6.63, 44.36], [-8.8, 9.4, 44.16], [-8.85, 6.73, 44.24], [-8.72, 9.33, 41.58], [-6.05, 4.01, 41.58], [-8.77, 6.67, 41.56], [-6.12, 6.73, 41.44], [-8.79, 6.69, 38.86], [-8.86, 9.43, 38.75], [-6.11, 6.74, 38.75], [-6.19, 4.11, 38.64], [-6.1, 6.75, 36.07], [-8.93, 6.81, 35.96], [-6.18, 4.12, 35.96], [-9.0, 9.55, 35.85], [-6.17, 4.12, 33.28], [-6.24, 6.87, 33.17], [-8.99, 9.56, 33.17], [-9.07, 6.92, 33.05], [-8.99, 9.56, 30.47], [-6.35, 4.25, 30.29], [-9.06, 6.9, 30.32], [-6.4, 7.0, 30.28], [-9.03, 6.89, 27.64], [-0.92, 7.08, 27.51], [-9.12, 4.2, 27.52], [-6.49, 4.43, 27.36], [-3.12, 6.57, 44.51], [-3.21, 9.32, 44.36], [-6.05, 1.33, 44.16], [-6.1, 9.42, 44.24], [-5.97, 1.27, 41.58], [-3.3, 6.7, 41.58], [-6.02, 9.36, 41.56], [-3.37, 9.42, 41.44], [-6.04, 9.38, 38.86], [-6.11, 1.36, 38.75], [-3.36, 9.43, 38.75], [-3.44, 6.8, 38.64], [-3.35, 9.44, 36.07], [-6.18, 9.49, 35.96], [-3.43, 6.8, 35.96], [-6.25, 1.48, 35.85], [-3.42, 6.81, 33.28], [-3.49, 9.56, 33.17], [-6.24, 1.49, 33.17], [-6.32, 9.61, 33.05], [-6.24, 1.51, 30.48], [-3.58, 6.89, 30.41], [-6.36, 9.63, 30.37], [-3.63, 9.64, 30.43], [-6.21, 9.68, 27.68], [-9.16, 9.62, 27.53], [-6.3, 7.02, 27.56], [-3.68, 6.97, 27.6], [-0.37, 9.26, 44.51], [-0.46, 1.25, 44.36], [-3.3, 4.02, 44.16], [-3.35, 1.35, 44.24], [-3.22, 3.95, 41.58], [-0.55, 9.39, 41.58], [-3.27, 1.29, 41.56], [-0.62, 1.35, 41.44], [-3.29, 1.31, 38.86], [-3.36, 4.05, 38.75], [-0.61, 1.36, 38.75], [-0.69, 9.49, 38.64], [-0.6, 1.37, 36.07], [-3.43, 1.43, 35.96], [-0.68, 9.49, 35.96], [-3.5, 4.17, 35.85], [-0.67, 9.5, 33.28], [-0.74, 1.49, 33.17], [-3.49, 4.18, 33.17], [-3.57, 1.54, 33.05], [-3.5, 4.18, 30.51], [-0.76, 9.65, 30.32], [-3.57, 1.55, 30.4], [-0.91, 1.63, 30.26], [-3.61, 1.43, 27.74], [-6.34, 1.7, 27.45], [-3.54, 9.53, 27.92], [-1.0, 9.8, 27.37]], "relaxed_positions_A": [[-5.5, 1.68, 6.69], [-7.33, 3.15, 7.13], [-5.5, 0.52, 7.05], [-5.5, 4.72, 7.44], [-7.33, 2.97, 9.53], [-5.5, 4.52, 9.95], [-7.33, 1.83, 9.99], [-3.67, 0.7, 10.45], [-5.5, 4.2, 12.41], [-7.33, 0.38, 12.89], [-5.5, 3.07, 12.89], [-5.5, 1.94, 13.38], [-7.33, 0.07, 15.33], [-5.5, 1.63, 15.81], [-7.33, 4.32, 15.81], [-3.67, 3.19, 16.3], [-5.5, 1.32, 18.25], [-7.33, 2.88, 18.73], [-5.5, 0.19, 18.73], [-5.5, 4.44, 19.21], [-7.29, 2.58, 21.14], [-5.5, 4.2, 21.64], [-7.29, 1.43, 21.56], [-3.66, 0.39, 22.1], [-5.44, 4.15, 24.07], [-7.36, 0.38, 24.42], [-5.5, 2.99, 24.45], [-5.55, 1.82, 24.82], [-5.5, 7.06, 6.69], [-7.33, 8.53, 7.13], [-5.5, 5.9, 7.05], [-5.5, 10.1, 7.44], [-7.33, 8.34, 9.53], [-5.5, 9.9, 9.95], [-7.33, 7.21, 9.99], [-3.67, 6.07, 10.45], [-5.5, 9.58, 12.41], [-7.33, 5.76, 12.89], [-5.5, 8.45, 12.89], [-5.5, 7.32, 13.38], [-7.33, 5.45, 15.33], [-5.5, 7.01, 15.81], [-7.33, 9.7, 15.81], [-3.67, 8.57, 16.3], [-5.5, 6.7, 18.25], [-7.33, 8.26, 18.73], [-5.5, 5.57, 18.73], [-5.5, 9.82, 19.21], [-7.3, 7.92, 21.21], [-5.47, 9.54, 21.67], [-7.37, 6.77, 21.63], [-3.7, 5.78, 22.14], [-5.42, 9.46, 24.17], [-7.4, 5.56, 24.52], [-5.67, 8.37, 24.66], [-5.89, 7.26, 25.16], [-1.83, 1.68, 6.69], [-3.66, 3.15, 7.13], [-1.83, 0.52, 7.05], [-1.83, 4.72, 7.44], [-3.67, 2.97, 9.53], [-1.83, 4.52, 9.95], [-3.67, 1.83, 9.99], [-11.0, 0.7, 10.45], [-1.83, 4.2, 12.41], [-3.67, 0.38, 12.89], [-1.83, 3.07, 12.89], [-1.83, 1.94, 13.38], [-3.67, 0.07, 15.33], [-1.83, 1.63, 15.81], [-3.67, 4.32, 15.81], [0.0, 3.19, 16.3], [-1.83, 1.32, 18.25], [-3.67, 2.88, 18.73], [-1.83, 0.19, 18.73], [-1.83, 4.44, 19.21], [-3.68, 2.66, 21.16], [-1.87, 4.2, 21.67], [-3.67, 1.52, 21.62], [-10.99, 0.29, 22.0], [-1.96, 4.07, 24.18], [-3.61, 0.44, 24.52], [-1.74, 2.97, 24.68], [-1.53, 1.86, 25.18], [-1.83, 7.06, 6.69], [-3.66, 8.53, 7.13], [-1.83, 5.9, 7.05], [-1.83, 10.1, 7.44], [-3.67, 8.34, 9.53], [-1.83, 9.9, 9.95], [-3.67, 7.21, 9.99], [-11.0, 6.07, 10.45], [-1.83, 9.58, 12.41], [-3.67, 5.76, 12.89], [-1.83, 8.45, 12.89], [-1.83, 7.32, 13.38], [-3.67, 5.45, 15.33], [-1.83, 7.01, 15.81], [-3.67, 9.7, 15.81], [0.0, 8.57, 16.3], [-1.83, 6.7, 18.25], [-3.67, 8.26, 18.73], [-1.83, 5.57, 18.73], [-1.83, 9.82, 19.21], [-3.65, 8.02, 21.15], [-1.83, 9.54, 21.64], [-3.67, 6.9, 21.64], [-10.97, 5.61, 22.08], [-1.87, 9.57, 24.06], [-3.74, 5.84, 24.6], [-1.82, 8.39, 24.39], [-1.78, 7.21, 24.71], [-9.17, 1.68, 6.69], [-11.0, 3.15, 7.13], [-9.16, 0.52, 7.05], [-9.16, 4.72, 7.44], [-0.0, 2.97, 9.53], [-9.17, 4.52, 9.95], [-11.0, 1.83, 9.99], [-7.33, 0.7, 10.45], [-9.17, 4.2, 12.41], [0.0, 0.38, 12.89], [-9.17, 3.07, 12.89], [-9.17, 1.94, 13.38], [-11.0, 0.07, 15.33], [-9.17, 1.63, 15.81], [0.0, 4.32, 15.81], [-7.33, 3.19, 16.3], [-9.17, 1.32, 18.25], [0.0, 2.88, 18.73], [-9.17, 0.19, 18.73], [-9.17, 4.44, 19.21], [-0.09, 2.58, 21.15], [-9.19, 4.0, 21.62], [-0.04, 1.43, 21.57], [-7.29, 0.28, 22.0], [-9.27, 4.16, 25.12], [-10.91, 0.26, 24.45], [-9.21, 3.08, 24.51], [-9.15, 2.05, 23.87], [-9.17, 7.06, 6.69], [-11.0, 8.53, 7.13], [-9.16, 5.9, 7.05], [-9.16, 10.1, 7.44], [-0.0, 8.34, 9.53], [-9.17, 9.9, 9.95], [-11.0, 7.21, 9.99], [-7.33, 6.07, 10.45], [-9.17, 9.58, 12.41], [0.0, 5.76, 12.89], [-9.17, 8.45, 12.89], [-9.17, 7.32, 13.38], [-11.0, 5.45, 15.33], [-9.17, 7.01, 15.81], [0.0, 9.7, 15.81], [-7.33, 8.57, 16.3], [-9.17, 6.7, 18.25], [0.0, 8.26, 18.73], [-9.17, 5.57, 18.73], [-9.17, 9.82, 19.21], [-10.99, 7.91, 21.2], [-9.15, 9.48, 21.67], [-10.98, 6.76, 21.64], [-7.42, 5.62, 22.07], [-9.08, 9.55, 24.25], [-0.06, 5.66, 24.53], [-9.15, 8.31, 24.28], [-9.21, 7.1, 24.24], [-8.62, 1.18, 44.43], [-8.71, 3.93, 44.28], [-0.54, 6.7, 44.07], [-0.59, 4.03, 44.15], [-0.46, 6.63, 41.5], [-8.8, 1.31, 41.5], [-0.52, 3.97, 41.47], [-8.86, 4.03, 41.36], [-0.53, 3.98, 38.78], [-0.61, 6.73, 38.67], [-8.86, 4.04, 38.67], [-8.94, 1.41, 38.56], [-8.85, 4.05, 35.99], [-0.67, 4.1, 35.88], [-8.92, 1.41, 35.88], [-0.75, 6.85, 35.76], [-8.91, 1.42, 33.19], [-8.99, 4.17, 33.08], [-0.74, 6.85, 33.08], [-0.81, 4.22, 32.97], [-0.72, 6.88, 30.4], [-9.08, 1.51, 30.19], [-0.79, 4.25, 30.27], [-9.15, 4.25, 30.15], [-0.81, 4.3, 27.56], [-3.71, 4.21, 27.71], [-0.95, 1.64, 27.46], [-9.29, 1.55, 27.21], [-5.87, 3.87, 44.43], [-5.96, 6.62, 44.28], [-8.79, 9.39, 44.07], [-8.84, 6.72, 44.15], [-8.71, 9.32, 41.5], [-6.05, 4.0, 41.5], [-8.77, 6.66, 41.47], [-6.11, 6.72, 41.36], [-8.78, 6.67, 38.78], [-8.86, 9.42, 38.67], [-6.11, 6.73, 38.67], [-6.19, 4.1, 38.56], [-6.1, 6.74, 35.99], [-8.92, 6.79, 35.88], [-6.17, 4.1, 35.88], [-9.0, 9.54, 35.76], [-6.16, 4.11, 33.19], [-6.24, 6.86, 33.08], [-8.99, 9.54, 33.08], [-9.06, 6.91, 32.97], [-8.98, 9.54, 30.39], [-6.34, 4.25, 30.24], [-9.05, 6.89, 30.25], [-6.39, 6.99, 30.18], [-9.02, 6.86, 27.55], [-0.91, 7.09, 27.53], [-9.1, 4.18, 27.44], [-6.49, 4.43, 27.26], [-3.12, 6.56, 44.43], [-3.21, 9.31, 44.28], [-6.04, 1.32, 44.07], [-6.09, 9.41, 44.15], [-5.96, 1.25, 41.5], [-3.3, 6.69, 41.5], [-6.02, 9.35, 41.47], [-3.36, 9.41, 41.36], [-6.03, 9.36, 38.78], [-6.11, 1.35, 38.67], [-3.36, 9.42, 38.67], [-3.44, 6.78, 38.56], [-3.35, 9.43, 35.99], [-6.17, 9.48, 35.88], [-3.42, 6.79, 35.88], [-6.25, 1.47, 35.76], [-3.41, 6.8, 33.19], [-3.49, 9.54, 33.08], [-6.24, 1.48, 33.08], [-6.31, 9.6, 32.97], [-6.23, 1.5, 30.4], [-3.57, 6.88, 30.34], [-6.35, 9.62, 30.3], [-3.63, 9.64, 30.34], [-6.21, 9.67, 27.6], [-9.17, 9.6, 27.51], [-6.29, 7.01, 27.49], [-3.67, 6.97, 27.49], [-0.36, 9.25, 44.43], [-0.46, 1.24, 44.28], [-3.29, 4.01, 44.07], [-3.34, 1.34, 44.15], [-3.21, 3.94, 41.5], [-0.55, 9.38, 41.5], [-3.27, 1.28, 41.47], [-0.61, 1.34, 41.36], [-3.28, 1.29, 38.78], [-3.36, 4.04, 38.67], [-0.61, 1.35, 38.67], [-0.69, 9.47, 38.56], [-0.6, 1.36, 35.99], [-3.42, 1.41, 35.88], [-0.67, 9.48, 35.88], [-3.5, 4.16, 35.76], [-0.66, 9.49, 33.19], [-0.74, 1.48, 33.08], [-3.49, 4.17, 33.08], [-3.56, 1.53, 32.97], [-3.48, 4.16, 30.42], [-0.76, 9.64, 30.27], [-3.56, 1.55, 30.32], [-0.91, 1.62, 30.15], [-3.6, 1.41, 27.64], [-6.34, 1.7, 27.45], [-3.54, 9.53, 27.83], [-1.0, 9.8, 27.27]], "largest_force_eV_per_A": 0.036}, "notes_on_the_results": {"warnings": ["The joined cell has rearranged, moving an atom of N in CaCN₂ by 1.3 Å, and another search could end elsewhere."]}, "run_times": ["structure search with the learned potential PET-MAD and D3 (280 atoms): 952 s on 16 vCPUs (AMD EPYC).", "r²SCAN+rVV10 potentials and edges of a bulk crystal in our DFT code (4 atoms): 5 s on 16 vCPUs (AMD EPYC).", "HSE06 band edges of a bulk crystal in our DFT code (4 atoms): 8 s on 16 vCPUs (Intel Xeon).", "r²SCAN+rVV10 potentials and edges of a bulk crystal in our DFT code (4 atoms): 4 s on 16 vCPUs (AMD EPYC).", "HSE06 band edges of a bulk crystal in our DFT code (4 atoms): 17 s on 16 vCPUs (AMD EPYC).", "r²SCAN+rVV10 relaxation of a slab in our DFT code, 3 runs (112 to 280 atoms): 211 to 7,731 s each on 16 vCPUs (AMD EPYC, Intel Xeon).", "r²SCAN+rVV10 single point of a slab in our DFT code, 2 runs (112 to 280 atoms): 135 to 1,760 s each on 16 vCPUs (Intel Xeon).", "r²SCAN+rVV10 relaxation of a slab in our DFT code (168 atoms): 122 s on 16 vCPUs (Intel Xeon).", "r²SCAN+rVV10 single point of a slab in our DFT code (168 atoms): 31 s on 16 vCPUs (AMD EPYC)."]}